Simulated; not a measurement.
{"series": "Ta in place of Co at the dislocations of Co", "what_changes": "the dislocation", "about": "These values are gathered from the members' own records, and the series may have further members that aren't given here. A pair of members is compared in the methods that have both. The methods disagree on it if two put it in opposite orders, each by more than any stated margin, and it's otherwise too close to tell if one is within that margin. Signs are counted likewise. A percentage is null where the mean size is within the margin. Agreement between methods doesn't show that they're right.", "quantities": [{"quantity": "the binding energy at the best place found, in eV (positive for attraction)", "methods_and_checks": ["Plane-wave PAW DFT, on periodic arrays of dislocations 1 to 4 nm apart. PBEsol relaxed the structures, or RPBE those of Fe, Co and Ni, and the other methods are single points. This kind of calculation narrowly missed its check against measurements. r²SCAN gave 9 of 13 bindings within a factor of 1.5 (median error 18%), while H in Al, N in Fe, O in Ta and Ag in Al were 36 to 70% too weak. Differences between like cases had 13 of 16 signs right, but a median error of 53%, where 50% was allowed. That covers only the hosts Al, Fe, Ni, Cu, Ag, Ta and W."], "members": [{"member": "basal ⟨a⟩ edge dislocation", "note": "Its record lists doubts.", "RPBE": 0.4}, {"member": "prismatic ⟨a⟩ edge dislocation", "note": "Its record lists doubts."}]}]}